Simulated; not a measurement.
{"property": "how strain changes a point defect's energies", "host": "wurtzite GaN", "formula": "GaN", "defect": "As on a site of N paired with Mn on a site of Ga", "symbol": "As_N–Mn_Ga", "method": "Plane-wave PAW DFT, in a supercell of 300 sites with one k-point at Γ, Gaussian smearing of 0.01 eV and no symmetry, at 0 K and without vibrations, dispersion or spin–orbit coupling. Each charge starts from its own lowest site, structure and spin, which a search of many sites, rebonded shapes and random moves had found in r²SCAN and HSE06, without strain and with an older build. HSE06 relaxed the atoms to 0.005 eV/Å without strain, and to 0.01 at each strain of the series. DD-r²SCAN and r²SCAN each moved the atoms again, without strain. Each method has its own lattice and elastic constants, and its cutoff's middle is 510 eV in HSE06, 570 eV in DD-r²SCAN and 570 eV in r²SCAN. DD-r²SCAN is a dielectric-dependent global hybrid on r²SCAN, whose 18.4% of exact exchange is the inverse of r²SCAN's optical permittivity. G₀W₀ gives only the slope of the host's gap, on r²SCAN's orbitals and lattice and among 6×6×2 k-points, and warned that its gap or screening isn't converged. Each relaxed cell was searched for lower electronic states, with an open shell's net spin held. A strained one starts from the unstrained structure and magnetic order, so another form may come lower under strain. Dipoles come from the stress less the perfect supercell's, averaged over the defect's own symmetry. Charged formation energies have Kumagai and Oba's correction, with r²SCAN's static permittivity and its slope in the strain. Their dipoles take the band edge's own slope, in place of the program's estimated offset.", "known_error": "Against measurements, and as a share of their mean size, HSE06 missed the volumes of 12 dopants in Si, Ge, GaAs and diamond by 20% on average, the pressure shifts of 16 levels in Si, Ge, GaAs and InP by 19%, and the traceless dipoles of 6 defects in Si and diamond by 26%, with every clear sign right. Most of those levels' shifts are largely the band's own. No other host was checked, and so no oxide or nitride.", "definitions": "Strain and stress are positive in tension. The conventional cell's a lies along x and its b in the plane of x and y, and tensors are listed as xx, yy, zz, yz, xz and xy. The elastic dipole is minus the formation energy's slope in the strain, with the atoms' chemical potentials fixed. The relaxation volume is that energy's slope in the pressure, where 1 Å³ is 6.24 meV/GPa. It's the crystal's change of volume at a fixed number of sites. An atom's listed neighbours are only its nearest, and may leave out bonds that are over about a tenth longer. A charged defect's values depend on where its electrons go, and have the Fermi level tied to the valence band's top unless they name the conduction band. Where a strain splits either edge, dipoles and slopes take its mean, while the series takes the highest valence state and the lowest conduction one. Under biaxial strain the crystal is a film on the named plane with a free face, and under uniaxial stress a bar along the named direction with free sides, both by linear elasticity. Slopes are for the printed orientation under each equivalent plane or direction. The series takes at each sign the one that lowers the energy most, as if the defect could turn. Each charge is oriented and turned by itself, so the difference of two charges' printed slopes needn't be a level's. The values hold only for the printed form and its copies under the host's symmetry. Any form on an unlike site or along an unlike bond (basal instead of along c, or the reverse) wasn't strained, though it can lie close in energy and have slopes of the other sign.", "notes": ["By the search it can also take the charge +2, at which it wasn't strained."], "host_crystal": {"space_group": "P6_3mc", "a_b_c_Å": {"HSE06": [3.185, 3.185, 5.178], "DD-r²SCAN": [3.171, 3.171, 5.157], "r²SCAN": [3.184, 3.184, 5.184]}, "volume_per_atom_Å3": {"HSE06": 11.37, "DD-r²SCAN": 11.23, "r²SCAN": 11.38}, "bulk_modulus_GPa": {"HSE06": 199, "DD-r²SCAN": 209, "r²SCAN": 196}, "elastic_constants_in_HSE06_GPa": {"C11": 368, "C12": 134, "C13": 96, "C33": 402, "C44": 101, "C66": 117}, "band_gap_eV": {"HSE06": 3.22, "DD-r²SCAN": 3.81, "r²SCAN": 2.37}, "gap_under_pressure_meV_per_GPa": {"HSE06": 38.6, "DD-r²SCAN": 37.6, "r²SCAN": 35.7, "G₀W₀": 46.2}, "dipole_to_add_per_unit_charge_for_the_conduction_band_in_HSE06_eV": [5.9, 5.9, 11.2, 0.0, 0.0, 0.0]}, "states": [{"charge": 1, "net_spin_μB": 3, "structure_in_HSE06": {"point_group_within_0.04_Å": "m", "in_words": "One Mn has 3 N at 1.89 to 1.90 Å and 1 As at 2.28 Å, and lies 0.55 Å from a site of Ga, which in the perfect crystal has 4 neighbours at a mean 1.95 Å. One As has 1 Mn at 2.28 Å and 3 Ga at 2.30 to 2.31 Å, and lies 0.22 Å from a site of N, which in the perfect crystal has 4 neighbours at a mean 1.95 Å. The largest moments, in μB, are 3.07 on Mn and -0.13 on As.", "nearest_atoms_Å": ["Mn -0.02 -0.01 -1.14", "As 0.02 0.01 1.14", "N -1.59 1.03 -1.29", "N 0.09 -1.89 -1.29", "N 1.62 0.94 -1.28", "Ga -1.79 1.09 2.06", "Ga 0.04 -2.10 2.06", "Ga 1.86 1.07 2.06"]}, "Bader_charges_and_volumes_in_HSE06": "Mn +1.42 e and 9.2 Å³; As -0.79 e and 21.7 Å³; the perfect host's Ga +1.69 e and 9.1 Å³; the perfect host's N -1.69 e and 13.7 Å³", "elastic_dipole_eV": {"HSE06": [20.6, 24.2, 12.4, 0.0, 0.1, -3.1], "DD-r²SCAN": [21.8, 25.4, 13.0, 0.0, 0.1, -3.2], "r²SCAN": [20.5, 23.9, 12.3, 0.0, 0.0, -2.9]}, "relaxation_volume_Å3": {"HSE06": 15.3, "DD-r²SCAN": 15.4, "r²SCAN": 15.4}, "relaxation_volume_with_the_Fermi_level_at_the_conduction_band_Å3": {"HSE06": 21.5, "DD-r²SCAN": 21.4, "r²SCAN": 21.1}, "slopes_of_the_formation_energy": {"meV_per_%_of_biaxial_strain": {"(0 0 1)": {"HSE06": -388, "DD-r²SCAN": -409, "r²SCAN": -385}}, "meV_per_%_of_strain_under_uniaxial_stress": {"[1 0 0], [1 1 0]": {"HSE06": -108, "DD-r²SCAN": -114, "r²SCAN": -108}, "[0 1 0]": {"HSE06": -179, "DD-r²SCAN": -186, "r²SCAN": -175}}}}, {"charge": 0, "net_spin_μB": 4, "structure_in_HSE06": {"point_group_within_0.04_Å": "3m", "in_words": "One Mn has 3 N at 1.99 to 2.00 Å, 1 As at 2.31 Å and 3 Ga at 2.80 Å, and lies 0.61 Å from a site of Ga, which in the perfect crystal has 4 neighbours at a mean 1.95 Å. One As has 3 Ga at 2.29 Å and 1 Mn at 2.31 Å, and lies 0.25 Å from a site of N, which in the perfect crystal has 4 neighbours at a mean 1.95 Å. The largest moments, in μB, are 3.78 on Mn and -0.12 on As.", "nearest_atoms_Å": ["Mn 0.00 0.00 -1.15", "As 0.00 0.00 1.16", "N 1.73 0.99 -1.26", "N -1.73 0.99 -1.26", "N 0.00 -1.99 -1.26", "Ga -1.81 1.05 2.09", "Ga 1.81 1.05 2.09", "Ga 0.00 -2.09 2.09", "Ga 1.67 0.96 -3.19", "Ga -1.67 0.96 -3.19", "Ga 0.00 -1.93 -3.19"]}, "Bader_charges_and_volumes_in_HSE06": "Mn +1.34 e and 9.8 Å³; As -0.86 e and 22.0 Å³", "elastic_dipole_eV": {"HSE06": [25.1, 25.1, 13.0, 0.0, 0.0, 0.0], "DD-r²SCAN": [26.4, 26.4, 13.7, 0.0, 0.0, 0.0], "r²SCAN": [24.5, 24.5, 12.6, 0.0, 0.0, 0.0]}, "relaxation_volume_Å3": {"HSE06": 17.0, "DD-r²SCAN": 17.0, "r²SCAN": 16.7}, "slopes_of_the_formation_energy": {"meV_per_%_of_biaxial_strain": {"(0 0 1)": {"HSE06": -440, "DD-r²SCAN": -461, "r²SCAN": -430}}, "meV_per_%_of_strain_under_uniaxial_stress": {"[1 0 0], [1 1 0], [0 1 0]": {"HSE06": -150, "DD-r²SCAN": -155, "r²SCAN": -145}}}}, {"charge": -1, "net_spin_μB": 5, "structure_in_HSE06": {"point_group_within_0.04_Å": "3m", "in_words": "One Mn has 3 N at 2.05 Å, 1 As at 2.35 Å and 3 Ga at 2.84 Å, and lies 0.55 Å from a site of Ga, which in the perfect crystal has 4 neighbours at a mean 1.95 Å. One As has 3 Ga at 2.25 Å and 1 Mn at 2.35 Å, and lies 0.15 Å from a site of N, which in the perfect crystal has 4 neighbours at a mean 1.95 Å. The largest moments, in μB, are 4.29 on Mn.", "nearest_atoms_Å": ["Mn 0.00 0.00 -1.18", "As 0.00 0.00 1.18", "N 1.77 1.02 -1.39", "N -1.77 1.02 -1.39", "N 0.00 -2.04 -1.39", "Ga -1.80 1.04 2.04", "Ga 1.80 1.04 2.04", "Ga 0.00 -2.08 2.04", "Ga 1.65 0.95 -3.28", "Ga -1.65 0.95 -3.28", "Ga 0.00 -1.90 -3.28"]}, "Bader_charges_and_volumes_in_HSE06": "Mn +1.23 e and 10.5 Å³; As -1.07 e and 22.6 Å³", "elastic_dipole_eV": {"HSE06": [25.6, 25.6, 24.9, 0.0, 0.0, 0.0], "DD-r²SCAN": [26.8, 26.8, 25.8, 0.0, 0.0, 0.0], "r²SCAN": [24.5, 24.5, 24.2, 0.0, 0.0, 0.0]}, "relaxation_volume_Å3": {"HSE06": 20.5, "DD-r²SCAN": 20.3, "r²SCAN": 19.9}, "relaxation_volume_with_the_Fermi_level_at_the_conduction_band_Å3": {"HSE06": 14.3, "DD-r²SCAN": 14.3, "r²SCAN": 14.2}, "slopes_of_the_formation_energy": {"meV_per_%_of_biaxial_strain": {"(0 0 1)": {"HSE06": -393, "DD-r²SCAN": -410, "r²SCAN": -376}}, "meV_per_%_of_strain_under_uniaxial_stress": {"[1 0 0], [1 1 0], [0 1 0]": {"HSE06": -133, "DD-r²SCAN": -138, "r²SCAN": -127}}}}], "levels": [{"transition": "(+1/0)", "above_the_valence_band_eV": {"HSE06": 1.14, "DD-r²SCAN": 1.32, "r²SCAN": 1.04}, "growth_of_its_distance_from_the_valence_band_meV_per_GPa": {"HSE06": 10, "DD-r²SCAN": 10, "r²SCAN": 8}, "growth_of_its_distance_from_the_conduction_band_meV_per_GPa": {"HSE06": 28, "DD-r²SCAN": 28, "r²SCAN": 27}}, {"transition": "(0/-1)", "above_the_valence_band_eV": {"HSE06": 2.52, "DD-r²SCAN": 2.74, "r²SCAN": 2.23}, "growth_of_its_distance_from_the_valence_band_meV_per_GPa": {"HSE06": 22, "DD-r²SCAN": 21, "r²SCAN": 20}, "growth_of_its_distance_from_the_conduction_band_meV_per_GPa": {"HSE06": 17, "DD-r²SCAN": 17, "r²SCAN": 16}}], "agreement_of_the_methods": "Each of the defect's volumes and slopes has 3 methods. Of the 16 that aren't close to zero, they agree on every sign, and their range is a median 6% of the largest size. They agree on the order of the charges' volumes.", "series_in_HSE06": {"hydrostatic_pressure": {"volume_change_%": [-1.5, 0.0, 1.5], "pressure_GPa": [3.09, 0.0, -2.88], "band_gap_eV": [3.341, 3.225, 3.11], "charge_+1": {"change_in_formation_energy_meV": [288, 0, -281], "the_same_at_the_conduction_band_meV": [404, 0, -396], "mean_distance_from_Mn_to_its_3_nearest_N_Å": [1.885, 1.893, 1.901], "mean_distance_from_As_to_its_1_nearest_Mn_Å": [2.267, 2.279, 2.29]}, "charge_0": {"change_in_formation_energy_meV": [319, 0, -313], "mean_distance_from_Mn_to_its_3_nearest_N_Å": [1.985, 1.995, 2.004], "mean_distance_from_As_to_its_3_nearest_Ga_Å": [2.284, 2.293, 2.303]}, "charge_-1": {"change_in_formation_energy_meV": [385, 0, -377], "mean_distance_from_Mn_to_its_3_nearest_N_Å": [2.041, 2.052, 2.063], "mean_distance_from_As_to_its_3_nearest_Ga_Å": [2.243, 2.252, 2.26]}, "(+1/0)_above_the_valence_band_eV": [1.167, 1.136, 1.105], "(0/-1)_above_the_valence_band_eV": [2.584, 2.518, 2.453]}, "biaxial_strain_on_(0 0 1)": {"strain_%": [-2.0, -1.0, 0.0, 1.0, 2.0], "stress_GPa": [-9.77, -4.71, 0.0, 4.37, 8.4], "volume_change_per_unit_strain": 1.52, "band_gap_eV": [3.321, 3.282, 3.225, 3.094, 2.944], "rise_of_the_valence_top_beyond_its_mean_slope_meV": [15, 4, 0, 62, 137], "charge_+1": {"change_in_formation_energy_meV": [796, 393, 0, -324, -630], "the_same_at_the_conduction_band_meV": [892, 450, 0, -455, -911], "mean_distance_from_Mn_to_its_3_nearest_N_Å": [1.863, 1.878, 1.893, 1.909, 1.926], "mean_distance_from_As_to_its_1_nearest_Mn_Å": [2.256, 2.268, 2.279, 2.29, 2.3]}, "charge_0": {"change_in_formation_energy_meV": [892, 444, 0, -436, -865], "mean_distance_from_Mn_to_its_3_nearest_N_Å": [1.959, 1.977, 1.995, 2.013, 2.033], "mean_distance_from_As_to_its_3_nearest_Ga_Å": [2.273, 2.283, 2.293, 2.305, 2.316]}, "charge_-1": {"change_in_formation_energy_meV": [771, 390, 0, -454, -920], "mean_distance_from_Mn_to_its_3_nearest_N_Å": [2.016, 2.033, 2.052, 2.071, 2.091], "mean_distance_from_As_to_its_3_nearest_Ga_Å": [2.233, 2.242, 2.252, 2.262, 2.273]}, "(+1/0)_above_the_valence_band_eV": [1.233, 1.186, 1.136, 1.024, 0.902], "(0/-1)_above_the_valence_band_eV": [2.397, 2.464, 2.518, 2.5, 2.463]}, "uniaxial_stress_along_[1 0 0]_unless_another_is_named": {"strain_%": [-1.0, 0.0, 1.0], "stress_GPa": [-3.15, 0.0, 3.02], "volume_change_per_unit_strain": 0.52, "band_gap_eV": [3.206, 3.225, 3.166], "rise_of_the_valence_top_beyond_its_mean_slope_meV": [39, 0, 36], "charge_+1": {"direction": ["[1 0 0]", null, "[0 1 0]"], "change_in_formation_energy_meV": [130, 0, -144], "the_same_at_the_conduction_band_meV": [111, 0, -203], "mean_distance_from_Mn_to_its_3_nearest_N_Å": [1.887, 1.893, 1.898], "mean_distance_from_As_to_its_1_nearest_Mn_Å": [2.274, 2.279, 2.283]}, "charge_0": {"change_in_formation_energy_meV": [147, 0, -152], "mean_distance_from_Mn_to_its_3_nearest_N_Å": [1.989, 1.995, 2.001], "mean_distance_from_As_to_its_3_nearest_Ga_Å": [2.29, 2.293, 2.297]}, "charge_-1": {"change_in_formation_energy_meV": [92, 0, -172], "mean_distance_from_Mn_to_its_3_nearest_N_Å": [2.045, 2.052, 2.058], "mean_distance_from_As_to_its_3_nearest_Ga_Å": [2.248, 2.252, 2.255]}, "(+1/0)_above_the_valence_band_eV": [1.153, 1.136, 1.128], "(0/-1)_above_the_valence_band_eV": [2.463, 2.518, 2.498]}}, "run_times": ["HSE06 relaxation and search for lower states of the perfect supercell, in the DFT code (300 atoms): 44 s on one H100.", "HSE06 relaxation and search for lower states, in the DFT code, 3 runs (300 atoms): 52 to 77 s each on one H100.", "HSE06 relaxations and searches for lower states under strain of the perfect supercell, in the DFT code, 4 runs (300 atoms): 83 to 145 s each on one H200.", "HSE06 relaxations and searches for lower states under strain, in the DFT code, 3 runs (300 atoms): 356 to 444 s each on one H100.", "DD-r²SCAN relaxation and search for lower states of the perfect supercell, in the DFT code (300 atoms): 58 s on one H200.", "DD-r²SCAN relaxation and search for lower states, in the DFT code, 3 runs (300 atoms): 80 to 88 s each on one H100.", "r²SCAN relaxation and search for lower states of the perfect supercell, in the DFT code (300 atoms): 103 s on 32 vCPUs (AMD EPYC).", "r²SCAN relaxation and search for lower states, in the DFT code, 3 runs (300 atoms): 263 to 276 s each on 32 vCPUs (AMD EPYC 9755)."]}